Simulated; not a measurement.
{"reaction": "Hf(N(CH3)2)4 + SiH(CH3)3 → HfH(N(CH3)2)3 + Si(CH3)3(N(CH3)2)", "what": "Exchange of ligands in the gas: N(CH3)2 on Hf changes places with H on the Si of SiH(CH3)3.", "about": "One reaction of two uncharged molecules in the gas. The first is a precursor for atomic layer or chemical vapour deposition, a fragment of one or the product of its earlier exchanges, and the other a co-reactant, etchant, by-product or radical that it may meet. Such reactions run where doses overlap, and are only analogues of those on a surface. The reaction was listed by rule, so the same pair may react faster in another way, and its molecules may never have been made. Each is taken as a monomer, though some, such as BH3 and many of Al's, dimerise. Formulas show which atoms are joined, and no multiple bonds.", "method": {"program": "PySCF 2.15.1, in Gaussian basis sets with density fitting. Elements beyond Kr have scalar-relativistic core potentials, and lighter ones no relativity.", "search": "The learned potential OrbMol-v2 searched each molecule's shapes, conformers and spins. It sought the path from random guesses with the bonds half made, and by drawing the free molecules together, and followed each saddle down on both sides. Isomers of one complex are taken to interconvert freely.", "structures": "The lowest few forms of each molecule and the lowest path's saddles were relaxed in ωB97X-D3(BJ), in def2-TZVP with def2-SVP on C and H. So were that path's intermediates, and the reactants' complex and the deepest one where the potential binds them by over 34 kJ/mol, in one whole spin. That functional also gave the harmonic vibrations (by finite differences), the dipoles, the Mayer bond orders and the Hirshfeld charges, whose free atoms are spherical, spin-restricted Hartree–Fock ones.", "energies": "Single points on those structures in def2-TZVPD, with no counterpoise correction. ωB97M-V is the main method, and each molecule has the spin that is lowest in it. Open shells are unrestricted, and so is a singlet saddle, pair's complex or molecule with a partly filled d shell, where ωB97X-D3(BJ) finds that lower. Those states were tested for stability only in that functional, from which the others start. The d⁰ molecules of Cr, Ru and Os were tested too, unless a doubt says otherwise, but are taken as open shells only where all four functionals prefer that by 8 kJ/mol or more, since exact exchange favours it. Other singlet molecules are restricted and untested. r²SCAN has no exact exchange, and usually puts barriers too low. Spin–orbit coupling is left out, but for the levels of free O, OH and halogen atoms, which are from separate first-order PBE0 runs in our DFT code.", "thermal_terms": "Ideal gases at 1 bar, of rigid rotors with unscaled harmonic vibrations, each in one conformer. The entropy of modes under about 100 cm⁻¹ is damped by Grimme's formula. All the methods share these terms.", "rates": "Transition-state theory from the free reactants over each saddle, with Eckart's tunnelling. That is in series with their meeting, as hard spheres 5 Å across, and with the products' parting, by detailed balance with such a meeting (or for a single product, with its falling apart at kT/h). They're forward rates, in the limit of high pressure, with any complex in a steady state. An error of 10 kJ/mol changes one eightfold at 300 °C. The shared entropies' error can be tenfold too, and isn't in the spread."}, "known_errors": ["Against measurements on small molecules, ωB97M-V missed three of our five marks. Its reaction enthalpies are off by 7 kJ/mol on average (8%) in 27 cases with no transition metal, which passed, and by 20 (24%) in 14 with one, which missed. Its 16 rates of abstraction are off threefold on average, which passed. Its 12 other rates are off twentyfold, and their changes between like cases by 106%, which missed. The worst are its only two of transition metals: Ti(NMe2)4 with NH3 is ten million times too slow, for no known reason, and Fe(CO)4 with H2, which changes spin, 20,000 times too fast. Its 20 activation energies are off by 7 kJ/mol (42%), which missed. In that order CCSD(T), which lacks that Ti case, is off by 6%, 16%, elevenfold, eightfold and 21%. Four more cases have no calculated rate. Nearly all the rates are of silanes and germanes, and none is of Mo, W, Ru, Rh or Ir, nor of an exchange between centres, a silylation, an addition to an oxo or a transfer of O.", "In 47 random cases with a rate, most of them small, a separate search from other random starts gave one over ten times higher in 1 (2%), by 300,000 times, and over ten times lower in 2.", "DFT refines only the potential's lowest saddle for a stage, unless that fails. "], "molecules": {"Hf(N(CH3)2)4": {"spin": "singlet", "reacting_bonds": ["Hf–N 2.05 Å, order 1.04"], "charges_e": ["Hf +0.70"], "dipole_D": 0.01, "symmetry_number": 2}, "SiH(CH3)3": {"spin": "singlet", "reacting_bonds": ["Si–H 1.49 Å, order 0.94"], "charges_e": ["Si +0.36"], "dipole_D": 0.64, "symmetry_number": 3}, "HfH(N(CH3)2)3": {"spin": "singlet", "reacting_bonds": ["Hf–H 1.90 Å, order 0.98"], "charges_e": ["Hf +0.61"], "dipole_D": 2.07, "symmetry_number": 3}, "Si(CH3)3(N(CH3)2)": {"spin": "singlet", "reacting_bonds": ["Si–N 1.74 Å, order 1.07"], "charges_e": ["Si +0.41"], "dipole_D": 0.31, "symmetry_number": 1}}, "reaction_enthalpy_at_298_K_kJ_mol": {"ωB97M-V": 33.8, "PW6B95-D3(BJ)": 39.5, "PBE0-D3(BJ)": 40.2, "r²SCAN-D4": 40.6, "range": "6.8 kJ/mol, 18% of their mean size", "signs": "agree"}, "of_which_zero_point_kJ_mol": 0.4, "reaction_entropy_at_298_K_J_mol_K": 1.6, "ωB97M-V_reaction_free_energy_at_1_bar_kJ_mol": {"100 °C": 32.6, "200 °C": 31.4, "300 °C": 30.0, "400 °C": 28.5}, "paths": [{"whole_spin": "singlet", "tries": 200, "path": "The lowest found. A lower one may exist.", "stages": [{"saddle_between": "the reactants' complex and the products' complex, by descents on the potential, whose saddle is like this one", "imaginary_mode_cm-1": "56i", "enthalpy_over_the_free_reactants_at_298_K_kJ_mol": {"ωB97M-V": 36.8, "PW6B95-D3(BJ)": 29.7, "PBE0-D3(BJ)": 40.9, "r²SCAN-D4": 44.7, "range": "15.0 kJ/mol, 39% of their mean size", "signs": "agree"}, "of_which_zero_point_kJ_mol": 14.8, "entropy_at_298_K_J_mol_K": -231.2, "parting": ["Hf–N 2.24 Å, order 0.53", "Si–H 1.62 Å, order 0.57"], "forming": ["Hf–H 2.08 Å, order 0.34", "Si–N 2.04 Å, order 0.59"], "other_bonds_between_the_two": ["Hf–Si 2.98 Å, order 0.21"], "charge_on_the_first_reactants_atoms_e": 0.07, "structure_Å": "Hf 0.00 0.00 0.00; C 1.30 1.19 2.58; H 0.43 0.66 3.00; H 2.22 0.74 3.01; H 1.25 2.24 2.93; N 1.29 1.11 1.13; C 2.41 1.81 0.55; H 3.38 1.38 0.85; H 2.42 2.88 0.84; H 2.37 1.78 -0.55; C -0.43 2.87 -1.15; H 0.60 3.22 -0.94; H -0.86 3.55 -1.90; H -1.00 2.97 -0.21; N -0.45 1.48 -1.61; C 0.29 1.37 -2.86; H 0.26 0.34 -3.24; H -0.11 2.04 -3.64; H 1.36 1.64 -2.73; C 2.36 -1.14 -1.69; H 3.16 -1.79 -1.27; H 2.69 -0.10 -1.53; H 2.34 -1.32 -2.78; N 1.08 -1.39 -1.07; C 0.68 -2.78 -1.23; H -0.28 -2.97 -0.71; H 1.43 -3.47 -0.81; H 0.54 -3.05 -2.29; C -2.31 -1.24 1.96; H -2.99 -0.50 1.51; H -2.75 -2.24 1.79; H -2.31 -1.07 3.06; N -0.99 -1.12 1.41; C -0.05 -2.02 2.05; H 0.97 -1.90 1.63; H -0.33 -3.08 1.91; H 0.03 -1.83 3.14; C -2.09 -0.90 -2.15; H -2.96 -1.16 -2.77; H -2.10 -1.61 -1.31; H -1.18 -1.07 -2.74; Si -2.40 0.86 -1.54; H -1.90 0.86 0.00; C -2.89 2.09 -2.91; H -2.11 2.37 -3.63; H -3.72 1.63 -3.47; H -3.29 3.01 -2.46; C -4.16 0.70 -0.80; H -4.92 0.58 -1.59; H -4.43 1.60 -0.22; H -4.24 -0.16 -0.13"}], "lowest_complexes_found": [{"what": "the products' complex", "enthalpy_over_the_free_reactants_at_298_K_kJ_mol": {"ωB97M-V": -12.9, "PW6B95-D3(BJ)": -5.9, "PBE0-D3(BJ)": 2.0, "r²SCAN-D4": 5.5, "range": "18.4 kJ/mol, of values near zero", "signs": "differ"}, "entropy_at_298_K_J_mol_K": -207.8, "parting": ["Hf–N 2.42 Å, order 0.29", "Si–H 2.89 Å, order 0.03"], "forming": ["Hf–H 1.90 Å, order 0.94", "Si–N 1.80 Å, order 0.83"], "charge_on_the_first_reactants_atoms_e": 0.02}]}], "rates": {"°C": [100, 200, 300, 400], "log10_rate_constant_cm3_per_molecule_and_s": {"ωB97M-V": [-23.5, -22.1, -21.1, -20.4], "PW6B95-D3(BJ)": [-22.5, -21.3, -20.5, -19.9], "PBE0-D3(BJ)": [-24.1, -22.6, -21.5, -20.7], "r²SCAN-D4": [-24.6, -23.0, -21.9, -21.0], "range": [2.1, 1.7, 1.4, 1.1]}, "ωB97M-V_log10_chance_per_collision": [-14.0, -12.6, -11.7, -11.0], "ωB97M-V_limited_at_300_°C_by": "a saddle", "ωB97M-V_tunnelling_factor_at_the_highest_saddle": [1.0, 1.0, 1.0, 1.0]}, "run_times": ["search over shapes, conformers and spins, with the learned potential OrbMol-v2, 2 runs (29 to 37 atoms): 142 to 169 s each on 16 vCPUs (AMD EPYC).", "ωB97X-D3(BJ) relaxations and vibrations, and single points in four functionals, in PySCF, 2 runs (29 to 37 atoms): 1,679 to 4,979 s each on 16 vCPUs (AMD EPYC, Intel Xeon).", "search over shapes, conformers and spins, with the learned potential OrbMol-v2, 2 runs (14 to 22 atoms): 17 to 74 s each on 4 vCPUs (AMD EPYC, Intel Xeon).", "ωB97X-D3(BJ) relaxations and vibrations, and single points in four functionals, in PySCF (14 atoms): 213 s on 4 vCPUs (AMD EPYC).", "ωB97X-D3(BJ) relaxations and vibrations, and single points in four functionals, in PySCF (22 atoms): 660 s on 8 vCPUs (AMD EPYC).", "search for a reaction's path, with the learned potential OrbMol-v2 (51 atoms): 5,372 s on 16 vCPUs (AMD EPYC).", "ωB97X-D3(BJ) saddle search and vibrations, and single points in four functionals, in PySCF (51 atoms): 13,408 s on 32 vCPUs (AMD EPYC).", "ωB97X-D3(BJ) relaxation of a complex, its vibrations, and single points in four functionals, in PySCF (51 atoms): 13,235 s on 32 vCPUs (AMD EPYC).", "search for a reaction's path, with the learned potential OrbMol-v2 (51 atoms): 5,338 s on 32 vCPUs (AMD EPYC)."]}